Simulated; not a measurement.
{"formula": "RaTc2P2", "space_group": "I4/mmm", "property": "magnetic ground state among collinear orders", "method": {"name": "r²SCAN", "program": "dft", "known_error": "On metals with no moment on V to Ni or in an f shell in our tests, it told rightly whether a magnet has a net moment or is an antiferromagnet in 4 of 7, gave moments to 7 of 18 that have no magnetic order, and made weak magnets' moments several times too large."}, "notes": ["The moments are spins alone, and a site's is that within a sphere whose radius is about 0.4 of its atom's shortest bond.", "The values with spin–orbit coupling rest on a further run, with no atom moved and the spins started along c. All the others leave it out.", "Nearly all the compounds of Ra from which the hull is built are copies of like elements' compounds, so a missing competing phase is likelier than usual."], "caution": "Some of these results are doubtful; see the notes after them.", "structure": {"cell": {"a": 4.054, "c": 12.887}, "sites": [["Ra", "2a", 0, 0, 0], ["Tc", "4d", 0, 0.5, 0.25], ["P", "4e", 0, 0, 0.3438]], "relaxed_in": "r²SCAN", "starting_structure": "a guess, made by putting other elements into another crystal's structure, with its cell estimated from like compounds, by learned potentials and a fit to DFT's volumes"}, "values": {"magnetic_order": "ferromagnetic", "kind_of_order_is_decided_in_this_method": false, "net_moment_μB_per_formula_unit": 0.66, "magnetisation_T": 0.073, "site_moments_μB": {"Tc": 0.28}, "spin_polarisation_at_fermi_level_percent": -14, "with_spin_orbit": {"sizes_of_spin_moments_μB": {"Tc": 0.31}, "net_spin_moment_μB_per_formula_unit": 0.73}, "without_it_on_the_same_k_points": {"sizes_of_spin_moments_μB": {"Tc": 0.32}, "net_spin_moment_μB_per_formula_unit": 0.76}, "list_of_orders": [{"order": "parallel spins", "energy_meV_per_magnetic_atom": 0}, {"order": "no moments", "energy_meV_per_magnetic_atom": 0.6}, {"order": "spins opposed in all of the Tc–Tc pairs at 6.44 Å", "energy_meV_per_magnetic_atom": 2.9}]}, "ground_state": {"method": "r²SCAN", "program": "dft", "energy_above_hull_meV_per_atom": 24}, "notes_on_the_results": {"notes": ["By their coarse meshes of k-points, the list's energies can be several meV off.", "The polarisation is averaged over about 0.1 eV, and is negative since it favours the minority spin.", "The crystal lies 24 meV per atom above another structure of this formula, one built by analogy with a form of BaTc₂P₂, in space group Fddd.", "The magnetic order is undecided, since the lowest states are too close to rank with confidence. One of them has opposed spins and no net moment, and the values are for another. DFT often gives a metal weak moments that the real one lacks, so this one's may not be real.", "This is the lowest state found from eight collinear starts. The list's distances and energies, per Tc, are from rougher runs with fewer k-points, on the structure relaxed from parallel spins. With the full k-points, and relaxed only where that promised a gain, the best other state (spins opposed in all of the pairs at 6.44 Å) lies 0.1 meV per Tc higher."]}}